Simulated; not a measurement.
{"formula": "K4Os2O9", "space_group": "C2", "property": "magnetic ground state among collinear orders", "method": {"name": "r²SCAN", "program": "dft", "known_error": "On insulators without a U in our tests, it told rightly whether a magnet has a net moment or is an antiferromagnet in 124 of 135, missed measured ordered moments by 0.4 μB on average, and gave an order to 9 of 22 that really have none. Its competing phases and elements may have used any of our builds. Put on one zero, their energies agreed within 0.13 meV per atom in nine of ten, but about one magnetic run in fifty ended in another state."}, "notes": ["The moments are spins alone, and a site's is that within a sphere whose radius is about 0.4 of its atom's shortest bond. That holds only a third to three quarters of a 4d or 5d ion's spin.", "A label such as Os1 counts that element's sites, in the structure's order.", "The values with spin–orbit coupling rest on a further run, with no atom moved and the spins started along c. All the others leave it out.", "The magnetic orders were compared without spin–orbit coupling, which is strong on Os, and can change which is lowest."], "caution": "Some of these results are doubtful; see the notes after them.", "values": {"magnetic_order": "antiferromagnetic", "kind_of_order_is_decided_in_this_method": true, "net_moment_μB_per_formula_unit": 0.0, "site_moments_μB": {"Os1": [0.34, -0.34], "Os2": [0.35, -0.35], "O2": [0.17, -0.17], "O3": [0.17, -0.17], "O4": [0.11, -0.11], "O5": [0.04, -0.04], "O6": [0.11, -0.11], "O7": [0.03, -0.03], "O9": [0.04, -0.04]}, "with_spin_orbit": {"sizes_of_spin_moments_μB": {"Os": 0.33, "O": {"from": 0.01, "to": 0.16}}}, "without_it_on_the_same_k_points": {"sizes_of_spin_moments_μB": {"Os": 0.35, "O": {"from": 0.01, "to": 0.17}}}, "list_of_orders": [{"order": "the ground state's order (spins opposed in none of the Os1–Os2 pairs at 2.94 Å, half of the Os1–Os1 pairs at 6.02 Å and all at 6.05 Å)", "energy_meV_per_magnetic_atom": -1.6}, {"order": "spins opposed in none of the Os1–Os2 pairs at 2.94 Å, all of the Os1–Os1 pairs at 6.02 Å, none at 6.05 Å and none of the Os2–Os2 pairs at 6.15 Å", "energy_meV_per_magnetic_atom": -1.4}, {"order": "spins opposed in none of the Os1–Os2 pairs at 2.94 Å, all of the Os1–Os1 pairs at 6.02 Å, none at 6.05 Å and all of the Os2–Os2 pairs at 6.15 Å", "energy_meV_per_magnetic_atom": -1.2}, {"order": "parallel spins", "energy_meV_per_magnetic_atom": 0}, {"order": "spins opposed in all of the Os1–Os2 pairs at 2.94 Å, half of the Os1–Os1 pairs at 6.02 Å and all at 6.05 Å (0.2 μB on Os)", "energy_meV_per_magnetic_atom": 47}]}, "structure": {"cell": {"a": 10.4, "b": 6.053, "c": 16.177, "beta": 91.56}, "sites": [["K", "2a", 0, 0, 0], ["K", "2b", 0, 0.0207, 0.5], ["K", "4c", 0.0045, 0.0216, 0.2501], ["K", "4c", 0.1657, 0.5199, 0.6318], ["K", "4c", 0.1661, 0.5049, 0.8663], ["Os", "4c", 0.1668, 0.5122, 0.1592], ["Os", "4c", 0.1709, 0.5215, 0.3412], ["O", "4c", 0.0335, 0.5057, 0.2603], ["O", "4c", 0.0795, 0.2915, 0.1091], ["O", "4c", 0.1044, 0.2917, 0.396], ["O", "4c", 0.0602, 0.7247, 0.1218], ["O", "4c", 0.1204, 0.7481, 0.3989], ["O", "4c", 0.1677, 0.9706, 0.6229], ["O", "4c", 0.1981, 0.0444, 0.9014], ["O", "4c", 0.23, 0.3081, 0.2411], ["O", "4c", 0.2351, 0.712, 0.2491]], "relaxed_in": "r²SCAN", "starting_structure": "a guess, made by putting other elements into another crystal's structure, and relaxing or resizing it with learned potentials"}, "ground_state": {"method": "r²SCAN", "program": "dft", "energy_above_hull_meV_per_atom": 6}, "notes_on_the_results": {"notes": ["By their coarse meshes of k-points, the list's energies can be several meV off.", "Spins are parallel out to 2.94 Å, and opposed in half of the Os1–Os1 pairs at 6.02 Å and in half of the Os2–Os2 pairs at 6.02 Å.", "This is the lowest state found from 22 collinear starts. The list's distances and energies, per Os, are from rougher runs with fewer k-points, on the structure relaxed from parallel spins. With the full k-points, and relaxed only where that promised a gain, this state lies 1.6 meV per Os below parallel spins. Relaxing this order promised next to no gain, so its structure is the one to which the parallel start relaxed. The list leaves out further states, from −0.4 up.", "Without a U, the gap in r²SCAN of a compound with moments on an open d shell can be several times too narrow."]}}